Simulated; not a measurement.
{"formula": "Ca10(AsO4)6S", "space_group": "P-3", "property": "effective masses", "method": {"name": "r²SCAN without spin–orbit coupling or phonons, as the bare bands' conductivity masses, averaged over each edge's carriers at 300 K", "program": "The DFT code and BoltzTraP2 26.3.1", "known_error": "We have no test on bands as narrow as its holes', whose masses depend strongly on the functional, and whose real carriers often hop as small polarons, while in our tests the electrons' masses of 12 semiconductors were 8% off HSE06's."}, "notes": ["A carrier's mass is the harmonic mean over directions.", "The distance to the next band is the least at one k-point, among the states within 0.1 eV of the edge.", "A density-of-states mass gives the effective density of states at 300 K, and can lie under the conductivity mass where a band isn't parabolic.", "Values are capped at 50 mₑ. A heavier mass is only rough, and the interpolation's noise can make it far too light.", "The remaining notes are on the crystal's structure and ground state.", "The gap in r²SCAN is typically 20 to 30% too narrow, by our tests."], "structure": {"cell": {"a": 9.72, "c": 6.968}, "sites": [["Ca", "2d", "1/3", "2/3", 0.0007], ["Ca", "2d", "1/3", "2/3", 0.5165], ["Ca", "6g", 0.017, 0.2576, 0.7466], ["As", "6g", 0.0246, 0.3986, 0.2511], ["O", "6g", 0.0695, 0.2911, 0.4031], ["O", "6g", 0.1019, 0.3989, 0.0352], ["O", "6g", 0.1154, 0.5936, 0.3126], ["O", "6g", 0.1751, 0.689, 0.7493], ["S", "1a", 0, 0, 0]], "relaxed_in": "r²SCAN", "starting_structure": "a guess, made by putting other elements into another crystal's structure, and relaxing or resizing it with learned potentials"}, "values": {"electron_mass_mₑ": 0.48, "electron_masses_by_direction_mₑ": {"in the ab plane": 0.47, "along c": 0.5}, "electron_density_of_states_mass_mₑ": 0.47, "effective_density_of_conduction_states_at_300_K_per_cm3": 8.1e+18, "conduction_bottom_at": "Γ", "distance_to_the_next_conduction_band_eV": 1.33, "hole_mass_mₑ": 23, "hole_masses_by_direction_mₑ": {"in the ab plane": 18, "along c": "over 50"}, "hole_density_of_states_mass_mₑ": 18, "effective_density_of_valence_states_at_300_K_per_cm3": 2e+21, "valence_top_at": "A", "distance_to_the_next_valence_band_eV": 0.0}, "ground_state": {"method": "r²SCAN", "program": "dft", "energy_above_hull_meV_per_atom": 0, "magnetic_order": "none"}, "notes_on_the_results": {"notes": ["Holes, whose edge lies at A: 18.2 mₑ in the ab plane and 55 along c, with a harmonic mean of 23.4. Their density-of-states mass, with all bands and valleys, is 18.4 mₑ. Two bands meet at the edge, to within 5 meV."]}, "run_times": {"this_property": ["r²SCAN single point with band energies, 6 runs (41 atoms, 24 k-points): from 16 s (bands at 20 k-points) to 85 s (bands at 320 k-points) on 16 vCPUs (AMD EPYC), summing to 4.7 min.", "r²SCAN single point with band energies (41 atoms, 24 k-points, bands at 1 k-point): 23 s on 4 vCPUs (AMD EPYC).", "BoltzTraP2, band interpolation and Boltzmann transport (41 atoms, 4 bands, 233 irreducible k-points): 5 s on 4 vCPUs (AMD EPYC).", "Together these used 77 vCPU-minutes."]}}